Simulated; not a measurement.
{"material": "P6₃/mmc Ti₂AlN(0001) on Fd-3m CoAl₂O₄(111)", "family": "metals on semiconductors and insulators", "design": {"substrate": "CoAl2O4", "film": "Ti2AlN", "fit": 1}, "method": "One abrupt interface between two stoichiometric slabs in vacuum, at 0 K, with the film strained to the substrate. Indices are on the axes of each space group's standard setting. Each crystal was relaxed beforehand in r²SCAN+rVV10 in VASP. The learned potential PET-MAD ranked its faces and endings, and with D3 chose the arrangement, and but for magnetic metals and some other magnets set the film's thinning and inner displacements and each slab's far face, which DFT holds as they are. r²SCAN+rVV10 in our DFT code (PAW, 480 eV, dipole correction) relaxed up to 6 Å on each side of the interface, and the same atoms of each slab alone, for up to three pairs of endings. The values are those of the pair with the highest work of separation less the cost of its two cuts, which is the potential's less what the bare slabs gain in DFT. Band edges are those of the unstrained bulk crystals in HSE06, plus any spin–orbit shift from r²SCAN in VASP, lined up by the atoms' potentials in each slab's middle, and followed to the interface along any field there.", "check_against_measurements": {"summary": "The barriers were compared with published measurements on 249 pairs, whatever face was measured and with a pair's two barriers related by its measured gap, and were 0.45 eV off for electrons and 0.53 for holes (root mean square), with the largest misses on wide gaps. Their differences between two substrates under one metal beat predicting none, though for electrons only narrowly without the gaps of over 5 eV, but those between two metals on one substrate didn't: they were 0.44 eV off against 0.38, though 70% of those measured at 0.2 eV or more had the right sign. The works were compared with those of 62 pairs, mostly from liquid drops on ceramics or glass and then raised by 28% (the median by which the solid metals' calculated surface energies exceed their liquids' measured surface tensions), and were 0.76 J/m² too high on average, most of all on nitrides, SiC and diamond, and their differences were worse than predicting none (1.04 against 0.54 J/m²). The dipole is unchecked. Where two metals' barriers were calculated to differ by 0.65 eV or more, the measured difference was typically a third of that, so a ranking of metals is the calculation's, and may not hold in real contacts. The 25 electron barriers that were calculated at 0.6 eV or less, with 1.5 eV or more for holes, were 0.5 eV too low on average. About a fifth of the library was added after this comparison: most of its magnets, ordered alloys and semimetals, every crystal of over 24 atoms, and those with Pr, Nd or a noble gas. Eleven electron barriers with those metals, seven of them Cr's, were then 0.77 eV off, or 0.43 without Cr on BN, which was 2.2 eV too low. Three more were stopped unfinished.", "properties": {"electron barrier": {"bar": "missed, with an error in a change of substrate of 0.63 eV, against a bar of 0.40 and 1.31 for predicting no change", "least_change_taken_as_resolved": "0.65 eV"}, "hole barrier": {"bar": "missed, with an error in a change of substrate of 0.80 eV, against a bar of 0.40 and 1.71 for predicting no change", "least_change_taken_as_resolved": "0.8 eV"}}, "failed": {"a barrier's change between two metals on one substrate": "an error of 0.44 eV, against a bar of 0.40 and 0.38 for predicting no change", "work of separation": "an error in a change of 1.04 J/m², against a bar of 0.45 and 0.54 for predicting no change"}}, "known_limit": "Against measurements of liquid metals on crystals with a gap, this method's works of separation did worse than predicting no change. They are those of ideal, clean faces, and can be many times the measured ones, above all on diamond, SiC and nitrides. Our DFT code often warns that a k-mesh, which is shifted off Γ, lacks the crystal's symmetry. For 107 bulk crystals with that warning, the HSE06 gaps were within 0.1 eV of VASP's. Its effect on the slabs is untested.", "warnings": ["HSE06 can miss a magnet's gap by over 1 eV. It makes those of iron(III)'s and chromium(III)'s oxides too wide, and those of manganese(II)'s compounds too narrow.", "Nothing tests how far the two crystals would react in time, or whether this interface could be grown. Other faces, endings or oxygen contents can give very different values."], "caution": "Some of these results are doubtful; see the notes after them.", "substrate": {"formula": "CoAl2O4", "space_group": "Fd-3m", "lattice_lengths_A": [8.068, 8.068, 8.068], "face": "(111)", "cells_in_the_ending": 2, "outer_planes_before_relaxing": "O, Al at 1.2 Å, Co₂ at 1.8 Å, O₇ at 2.5 Å", "on_the_relaxed_bare_face": "each element's outermost atom lies at a depth of 0.0 Å for O, 1.1 Å for Co and 1.3 Å for Al", "space_group_note": "The group is that without the spins. The cell was relaxed in a magnetic order of lower symmetry.", "hse06_gap_eV": 5.09, "r2scan_rvv10_gap_without_spin_orbit_coupling_eV": 2.26, "spin_orbit_coupling_included": false, "bare_ionisation_energy_eV": 7.32, "bare_electron_affinity_eV": 2.23}, "film": {"formula": "Ti2AlN", "space_group": "P6_3/mmc", "lattice_lengths_A": [2.975, 2.975, 13.605], "face": "(0001)", "cells_in_the_ending": 1, "outer_planes_before_relaxing": "Ti, N at 1.2 Å, Ti at 2.3 Å", "on_the_relaxed_bare_face": "each element's outermost atom lies at a depth of 0.0 Å for Ti, 1.2 Å for N and 4.7 Å for Al", "note": "The lattice lengths are the unstrained crystal's, and the bare levels the strained film's.", "bare_work_function_eV": 4.97}, "fit": "8 cells of Ti₂AlN(0001) on 2 of CoAl₂O₄(111), with [11-20] along [10-1], in 56.4 Å² and 176 atoms; the film is strained by −4.1% and −4.1% in the plane and +2.5% along its normal", "values": {"electron_barrier_eV": 2.32, "hole_barrier_eV": 2.77, "work_of_separation_J_per_m2": 3.04, "shortest_distance_across_A": 1.91, "interface_dipole_eV": 0.42}, "standard_errors": {}, "definitions": {"electron_barrier_eV": "The substrate's conduction edge less the Fermi level.", "hole_barrier_eV": "The Fermi level less the substrate's valence edge.", "work_of_separation_J_per_m2": "The energy to part the interface into two relaxed slabs, with the film still strained.", "shortest_distance_across_A": "The shortest distance between an atom of the substrate and one of the film.", "interface_dipole_eV": "How far joining raises the film's levels against the substrate's, from where a common vacuum level puts them."}, "search": ["the learned potential PET-MAD, with D3's dispersion, relaxed 64 placings of 4 pairs of endings, and has a work of separation of 3.10 J/m² for this one", "CoAl₂O₄(111) is made neutral by a partly filled outer plane, and ends, before relaxing and in 2 cells of its face, in O, Al at 1.2 Å, Co₂ at 1.8 Å, O₇ at 2.5 Å", "Ti₂AlN ends, before relaxing and in one cell of its face, in Ti, N at 1.2 Å, Ti at 2.3 Å", "the potential has no spin, and was given Zn in place of Co"], "other_endings": ["in the same DFT with CoAl₂O₄ ending in O, Co at 0.6 Å, Al at 1.2 Å, Co at 1.8 Å, which ranks 0.43 J/m² behind: electron barrier 3.29 eV, hole barrier 1.80 eV, dipole −0.55 eV and work of separation 2.61 J/m², with a bare ionisation energy of 7.32 eV for CoAl₂O₄ and Ti–O nearest across (its joined cell's furthest atom, of Co, moved 1.77 Å; less sure, for states deep in a bare slab's gap, a rearranged joined cell, a rearranged bare slab and the start of a reaction or of mixing)"], "bonding": "shortest distance across 1.91 Å (Ti–O, the film's atom first); contacts within 1.17 times their covalent radii and 0.7 Å of both atoms' shortest: Ti–O 12.4 per nm² at 1.91–2.56 Å, Ti–Co 10.6 per nm² at 2.44–2.64 Å, Ti–Al 5.3 per nm² at 2.60–2.63 Å", "magnetism": ["bulk CoAl₂O₄ is antiferromagnetic, with 2.6 µB on Co, which came lowest from 2 collinear starts in VASP's r²SCAN before it was relaxed, by 16 meV for each magnetic atom; longer and non-collinear orders weren't tried, and the real crystal's may differ", "in our DFT code's spheres, which differ from VASP's, its magnetic atoms nearest the interface have 1.7 to 2.0 µB on Co, against 2.3 to 2.4 µB on Co at the bare face; inside the slab they have 2.4 µB on Co", "CoAl₂O₄'s cells are counted as magnetic ones, and its slab's moments needn't cancel", "with spins started as in the bulk, the joined cell has 4.1 µB, and its parts 0.0"], "moments_of_the_structures_atoms_bohr_magnetons": [0.09, 0.0, 2.33, 2.35, 0.04, 0.07, 0.07, 0.1, 0.06, 0.03, -0.01, -0.0, -0.0, 0.0, 0.0, 0.0, 0.0, 0.05, 0.06, -0.05, -0.06, -0.05, -0.06, -0.06, -0.05, -2.41, -2.39, -0.0, -0.0, 2.44, 2.42, 0.06, 0.06, 0.06, 0.05, 0.06, 0.06, -0.06, -0.06, -0.0, -0.0, -0.0, -0.0, -0.0, -0.0, 0.06, 0.06, -0.06, -0.06, -0.06, -0.06, -0.06, -0.06, -2.42, -2.42, -0.0, -0.0, 2.43, 2.42, 0.06, 0.06, 0.06, 0.06, 0.06, 0.06, -0.06, -0.06, -0.0, 0.0, 0.0, -0.0, -0.0, -0.0, 0.05, 0.06, -0.05, -0.06, -0.06, -0.06, -0.06, -0.06, -2.46, -2.37, 0.0, 0.0, 2.4, 2.44, 0.06, 0.07, 0.06, 0.05, 0.05, 0.06, -0.03, -0.07, 0.0, 0.0, 0.0, -0.0, 0.0, -0.0, 0.0, 0.03, -0.03, -0.0, -0.03, -0.0, -0.04, -1.66, -2.04, -0.0, -0.0, -0.0, -0.0, 0.0, -0.0, 0.0, -0.01, 0.0, 0.06, 0.0, 0.0, -0.0, 0.01, 0.0, -0.03, 0.01, 0.03, -0.0, -0.0, -0.0, 0.0, 0.0, -0.02, -0.01, 0.04, -0.0, 0.0, 0.0, 0.01, 0.0, -0.02, 0.0, 0.05, -0.0, -0.0, -0.0, 0.0, 0.0, -0.03, 0.0, 0.28, -0.0, 0.0, -0.0, -0.0, 0.0, -0.03, -0.01, 0.14, -0.0, 0.0, -0.0, 0.0, 0.0, -0.02, -0.0, 0.34, -0.0, -0.0, -0.0, -0.0, 0.0, -0.05, 0.0, 0.21], "structure": {"cell_A": [[5.705, 0.0, 0.0], [0.0, 9.881, 0.0], [0.0, 0.0, 46.08]], "symbols": "O Al Co Co O O O O O O O Al Al Al Al Al Al O O O O O O O O Co Co Al Al Co Co O O O O O O O O Al Al Al Al Al Al O O O O O O O O Co Co Al Al Co Co O O O O O O O O Al Al Al Al Al Al O O O O O O O O Co Co Al Al Co Co O O O O O O O O Al Al Al Al Al Al O O O O O O O Co Co Al O Al Ti N Ti Al Ti N Ti Al Ti N Ti Al Ti N Ti Al Ti N Ti Al Ti N Ti Al Ti N Ti Al Ti N Ti Al Ti N Ti Al Ti N Ti Al Ti N Ti Al Ti N Ti Al Ti N Ti Al Ti N Ti Al Ti N Ti Al Ti N Ti", "substrate_atoms": 112, "positions_from_the_learned_potential_A": [[3.5, 2.95, 6.74], [2.92, 1.98, 8.01], [3.98, 4.38, 7.85], [0.01, 0.04, 8.69], [4.41, 5.75, 9.06], [2.81, 3.25, 9.28], [1.59, 1.06, 8.87], [0.01, 8.13, 9.09], [4.1, 0.99, 9.0], [5.61, 3.37, 9.27], [2.78, 8.29, 9.17], [4.23, 2.52, 10.27], [5.47, 4.9, 10.27], [1.35, 2.59, 10.16], [1.38, 7.63, 10.17], [2.87, 0.0, 10.12], [4.22, 7.39, 9.88], [0.08, 6.55, 11.0], [2.8, 1.61, 11.12], [1.18, 4.08, 11.3], [2.81, 6.8, 11.19], [4.35, 4.02, 11.41], [4.12, 8.98, 11.23], [5.68, 1.84, 11.26], [1.58, 9.07, 11.29], [2.75, 5.02, 11.9], [5.65, 0.02, 11.93], [5.69, 3.3, 12.53], [2.88, 8.25, 12.45], [0.01, 6.59, 13.01], [2.85, 1.64, 13.06], [1.59, 7.51, 13.72], [0.0, 4.75, 13.72], [4.12, 7.51, 13.72], [4.44, 2.56, 13.72], [2.85, 9.69, 13.72], [1.26, 2.56, 13.72], [2.85, 4.94, 13.85], [0.0, 9.88, 13.85], [1.43, 4.12, 14.81], [2.85, 6.59, 14.81], [4.28, 4.12, 14.81], [4.28, 9.06, 14.81], [0.0, 1.65, 14.81], [1.43, 9.06, 14.81], [2.85, 8.23, 15.78], [0.0, 3.29, 15.78], [4.12, 5.67, 15.91], [0.0, 8.42, 15.91], [1.59, 5.67, 15.91], [1.26, 0.73, 15.91], [2.85, 3.48, 15.91], [4.44, 0.73, 15.91], [0.0, 6.59, 16.56], [2.85, 1.65, 16.56], [2.85, 4.94, 17.14], [0.0, 9.88, 17.14], [2.85, 8.23, 17.73], [0.0, 3.29, 17.73], [4.44, 9.15, 18.37], [2.85, 6.4, 18.37], [1.26, 9.15, 18.37], [1.59, 4.21, 18.37], [0.0, 1.46, 18.37], [4.12, 4.21, 18.37], [0.0, 6.59, 18.51], [2.85, 1.65, 18.51], [4.28, 5.76, 19.47], [0.0, 8.23, 19.47], [1.43, 5.76, 19.47], [1.43, 0.82, 19.47], [2.85, 3.29, 19.47], [4.28, 0.82, 19.47], [0.0, 0.0, 20.44], [2.85, 4.94, 20.44], [1.26, 7.32, 20.57], [2.85, 0.19, 20.57], [4.44, 7.32, 20.57], [4.12, 2.38, 20.57], [0.0, 5.13, 20.57], [1.59, 2.38, 20.57], [2.86, 8.24, 21.32], [5.7, 3.29, 21.07], [0.01, 6.65, 21.83], [2.84, 1.61, 21.74], [5.68, 9.83, 22.38], [2.85, 4.97, 22.37], [1.58, 0.86, 22.98], [0.02, 8.06, 23.22], [4.07, 0.84, 22.95], [4.44, 5.92, 23.05], [2.84, 3.09, 22.89], [1.29, 5.94, 23.05], [2.9, 8.25, 23.4], [5.7, 3.28, 22.98], [1.46, 7.42, 24.39], [2.76, 0.04, 24.23], [4.3, 7.36, 24.35], [4.24, 2.42, 23.91], [0.02, 4.93, 23.93], [1.44, 2.43, 23.95], [2.89, 1.67, 25.03], [0.03, 6.54, 25.33], [5.66, 1.77, 24.91], [1.55, 9.06, 25.44], [1.27, 4.04, 24.92], [2.9, 6.69, 25.41], [4.41, 4.02, 24.91], [5.24, 9.82, 25.61], [2.86, 4.71, 25.84], [5.67, 3.27, 25.96], [1.38, 2.46, 26.83], [1.47, 2.43, 39.34], [2.89, 1.61, 37.08], [1.47, 0.79, 35.88], [1.47, 2.44, 34.68], [2.89, 1.61, 32.43], [1.48, 2.41, 30.26], [1.5, 0.78, 28.98], [2.93, 1.63, 27.61], [0.04, 4.9, 39.34], [1.47, 4.08, 37.08], [0.04, 3.26, 35.88], [0.04, 4.91, 34.68], [1.46, 4.08, 32.43], [0.04, 4.95, 30.22], [0.04, 3.25, 29.16], [1.46, 4.07, 27.98], [4.32, 2.43, 39.34], [0.04, 1.61, 37.08], [4.32, 0.79, 35.88], [4.32, 2.44, 34.68], [0.04, 1.61, 32.43], [4.3, 2.4, 30.25], [4.3, 0.77, 29.02], [0.05, 1.62, 27.97], [2.9, 4.9, 39.34], [4.32, 4.08, 37.08], [2.89, 3.26, 35.88], [2.89, 4.91, 34.68], [4.32, 4.08, 32.43], [2.88, 4.94, 30.22], [2.88, 3.23, 29.09], [4.3, 4.08, 28.01], [1.47, 7.37, 39.34], [2.89, 6.55, 37.08], [1.47, 5.73, 35.88], [1.47, 7.38, 34.68], [2.89, 6.55, 32.43], [1.45, 7.4, 30.06], [1.46, 5.77, 28.97], [2.89, 6.56, 27.61], [0.04, 9.84, 39.34], [1.47, 9.02, 37.08], [0.04, 8.2, 35.88], [0.04, 9.85, 34.68], [1.46, 9.02, 32.43], [0.05, 9.81, 30.16], [0.05, 8.19, 28.84], [1.5, 9.04, 27.49], [4.32, 7.37, 39.34], [0.04, 6.55, 37.08], [4.32, 5.73, 35.88], [4.32, 7.38, 34.68], [0.04, 6.55, 32.43], [4.32, 7.38, 30.1], [4.32, 5.76, 28.97], [0.03, 6.51, 27.44], [2.9, 9.84, 39.34], [4.32, 9.02, 37.08], [2.89, 8.2, 35.88], [2.89, 9.85, 34.68], [4.32, 9.02, 32.43], [2.88, 9.82, 30.13], [2.87, 8.2, 28.89], [4.33, 9.04, 27.79]], "relaxed_positions_A": [[3.5, 2.95, 6.74], [2.92, 1.98, 8.01], [3.98, 4.38, 7.85], [0.01, 0.04, 8.69], [4.41, 5.75, 9.06], [2.81, 3.25, 9.28], [1.59, 1.06, 8.87], [0.01, 8.13, 9.09], [4.1, 0.99, 9.0], [5.61, 3.37, 9.27], [2.78, 8.29, 9.17], [4.23, 2.52, 10.27], [5.47, 4.9, 10.27], [1.35, 2.59, 10.16], [1.38, 7.63, 10.17], [2.87, 0.0, 10.12], [4.22, 7.39, 9.88], [0.08, 6.55, 11.0], [2.8, 1.61, 11.12], [1.18, 4.08, 11.3], [2.81, 6.8, 11.19], [4.35, 4.02, 11.41], [4.12, 8.98, 11.23], [5.68, 1.84, 11.26], [1.58, 9.07, 11.29], [2.75, 5.02, 11.9], [5.65, 0.02, 11.93], [5.69, 3.3, 12.53], [2.88, 8.25, 12.45], [0.01, 6.59, 13.01], [2.85, 1.64, 13.06], [1.59, 7.51, 13.72], [0.0, 4.75, 13.72], [4.12, 7.51, 13.72], [4.44, 2.56, 13.72], [2.85, 9.69, 13.72], [1.26, 2.56, 13.72], [2.85, 4.94, 13.85], [0.0, 9.88, 13.85], [1.43, 4.12, 14.81], [2.85, 6.59, 14.81], [4.28, 4.12, 14.81], [4.28, 9.06, 14.81], [0.0, 1.65, 14.81], [1.43, 9.06, 14.81], [2.85, 8.23, 15.78], [0.0, 3.29, 15.78], [4.12, 5.67, 15.91], [0.0, 8.42, 15.91], [1.59, 5.67, 15.91], [1.26, 0.73, 15.91], [2.85, 3.48, 15.91], [4.44, 0.73, 15.91], [0.0, 6.59, 16.56], [2.85, 1.65, 16.56], [2.85, 4.94, 17.14], [0.0, 9.88, 17.14], [2.85, 8.23, 17.73], [0.0, 3.29, 17.73], [4.44, 9.15, 18.37], [2.85, 6.4, 18.37], [1.26, 9.15, 18.37], [1.59, 4.21, 18.37], [0.0, 1.46, 18.37], [4.12, 4.21, 18.37], [0.0, 6.59, 18.51], [2.85, 1.65, 18.51], [4.28, 5.76, 19.47], [0.0, 8.23, 19.47], [1.43, 5.76, 19.47], [1.43, 0.82, 19.47], [2.85, 3.29, 19.47], [4.28, 0.82, 19.47], [0.0, 0.0, 20.44], [2.85, 4.94, 20.44], [1.26, 7.32, 20.57], [2.85, 0.19, 20.57], [4.44, 7.32, 20.57], [4.12, 2.38, 20.57], [0.0, 5.13, 20.57], [1.59, 2.38, 20.57], [2.86, 8.24, 21.36], [5.7, 3.29, 21.11], [0.02, 6.65, 21.84], [2.84, 1.61, 21.75], [5.67, 9.83, 22.39], [2.85, 4.96, 22.39], [1.57, 0.87, 22.97], [0.01, 8.07, 23.23], [4.06, 0.85, 22.97], [4.45, 5.92, 23.03], [2.84, 3.08, 22.9], [1.3, 5.96, 23.05], [2.92, 8.27, 23.43], [5.71, 3.31, 23.01], [1.45, 7.43, 24.43], [2.72, 0.07, 24.21], [4.3, 7.3, 24.32], [4.25, 2.43, 23.95], [0.03, 4.96, 23.98], [1.44, 2.46, 23.98], [2.88, 1.67, 25.04], [0.02, 6.53, 25.29], [5.67, 1.79, 24.93], [1.55, 9.07, 25.42], [1.29, 4.05, 24.96], [2.91, 6.72, 25.44], [4.4, 4.04, 24.92], [5.48, 9.94, 25.85], [2.89, 4.75, 25.93], [5.66, 3.29, 25.99], [1.36, 2.44, 26.86], [1.45, 2.4, 39.4], [2.87, 1.58, 37.14], [1.44, 0.76, 35.94], [1.44, 2.4, 34.74], [2.87, 1.58, 32.49], [1.46, 2.35, 30.28], [1.48, 0.72, 28.98], [2.92, 1.61, 27.6], [0.02, 4.87, 39.4], [1.44, 4.05, 37.14], [0.02, 3.23, 35.94], [0.02, 4.87, 34.74], [1.44, 4.05, 32.49], [0.02, 4.92, 30.26], [0.02, 3.21, 29.19], [1.46, 4.03, 28.02], [4.3, 2.4, 39.4], [0.02, 1.58, 37.14], [4.3, 0.76, 35.94], [4.3, 2.4, 34.74], [0.01, 1.58, 32.49], [4.28, 2.36, 30.29], [4.26, 0.73, 29.03], [0.01, 1.57, 27.98], [2.87, 4.87, 39.4], [4.3, 4.05, 37.14], [2.87, 3.23, 35.94], [2.87, 4.87, 34.74], [4.29, 4.05, 32.49], [2.86, 4.92, 30.25], [2.87, 3.18, 29.13], [4.28, 4.04, 28.06], [1.45, 7.34, 39.4], [2.87, 6.52, 37.14], [1.44, 5.7, 35.94], [1.44, 7.34, 34.74], [2.87, 6.52, 32.49], [1.44, 7.37, 30.11], [1.43, 5.75, 28.99], [2.86, 6.49, 27.64], [0.02, 9.81, 39.4], [1.44, 8.99, 37.14], [0.02, 8.17, 35.94], [0.02, 9.81, 34.74], [1.44, 8.99, 32.49], [0.03, 9.77, 30.19], [0.02, 8.15, 28.87], [1.41, 9.01, 27.56], [4.3, 7.34, 39.4], [0.02, 6.52, 37.14], [4.3, 5.7, 35.94], [4.3, 7.34, 34.74], [0.01, 6.52, 32.49], [4.29, 7.36, 30.14], [4.3, 5.75, 29.0], [0.01, 6.45, 27.55], [2.87, 9.81, 39.4], [4.3, 8.99, 37.14], [2.87, 8.17, 35.94], [2.87, 9.81, 34.74], [4.29, 8.99, 32.49], [2.85, 9.77, 30.16], [2.84, 8.16, 28.87], [4.31, 9.03, 27.79]], "largest_force_eV_per_A": 0.054}, "notes_on_the_results": {"warnings": ["Alone, the slab of CoAl₂O₄ has states deep in its gap, as a face that isn't fully reconstructed does. Its bare levels, the dipole and the work may therefore be far from a real surface's, and so may the line-up where the crystals hardly bond.", "Alone, the slab of CoAl₂O₄ has rearranged, moving an atom of Co by 1.5 Å. Its bare levels are that slab's, and the work is measured against it."]}, "run_times": ["structure search with the learned potential PET-MAD and D3 (176 atoms): 629 s on 16 vCPUs (Intel Xeon).", "r²SCAN+rVV10 potentials and edges of a bulk crystal in our DFT code (14 atoms): 10 s on 16 vCPUs (AMD EPYC).", "HSE06 band edges of a bulk crystal in our DFT code (14 atoms): 35 s on 16 vCPUs (AMD EPYC).", "r²SCAN+rVV10 relaxation of a slab in our DFT code, 7 runs (64 to 176 atoms): 71 to 3,927 s each on 16 vCPUs (AMD EPYC, Intel Xeon).", "r²SCAN+rVV10 single point of a slab in our DFT code, 2 runs (176 atoms): 771 to 1,305 s each on 60 vCPUs (Intel Xeon).", "r²SCAN+rVV10 single point of a slab in our DFT code, 3 runs (64 to 112 atoms): 69 to 374 s each on 16 vCPUs (AMD EPYC, Intel Xeon)."]}